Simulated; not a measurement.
{"material": "P-3m1 La₂O₃(01-11) on I-42m Cu₂ZnGeS₄(001)", "family": "junctions of semiconductors and insulators", "design": {"substrate": "Cu2ZnGeS4", "film": "La2O3", "fit": 1}, "method": "One abrupt interface between two stoichiometric slabs in vacuum, at 0 K, with the film strained to the substrate. Indices are on the axes of each space group's standard setting. Each crystal was relaxed beforehand in r²SCAN+rVV10 in VASP. The learned potential PET-MAD ranked its faces and endings, and with D3 chose the arrangement, and but for magnetic metals and some other magnets set the film's thinning and inner displacements and each slab's far face, which DFT holds as they are. r²SCAN+rVV10 in our DFT code (PAW, 480 eV, dipole correction) relaxed up to 6 Å on each side of the interface, and the same atoms of each slab alone, for up to three pairs of endings. The values are those of the pair with the highest work of separation less the cost of its two cuts, which is the potential's less what the bare slabs gain in DFT. Band edges are those of the unstrained bulk crystals in HSE06, plus any spin–orbit shift from r²SCAN in VASP, lined up by the atoms' potentials in each slab's middle, and followed to the interface along any field there.", "check_against_measurements": {"summary": "The valence offsets were compared with published measurements on 103 pairs, whatever face was measured, and the conduction offsets on 40, many of them derived from measured gaps. They were 0.91 and 0.93 eV off (root mean square). Half of the valence offsets were within 0.38 eV, but 19 missed by over 1 eV, and the worst by 3.9 eV. Sorted afterwards, those with a face that is said to be made neutral by a partly filled plane, or with a warning of a field, did no better than predicting no change, and those with a gap of over 6 eV were about 1.2 eV off. The work and the dipole are unchecked. About a fifth of the library was added after this comparison: most of its magnets, ordered alloys and semimetals, every crystal of over 24 atoms, and those with Pr, Nd or a noble gas.", "properties": {"valence offset": {"bar": "missed, with a mean error in a change of 0.92 eV, against a bar of 0.35 and 1.76 for predicting no change", "least_change_taken_as_resolved": "0.95 eV"}, "conduction offset": {"bar": "missed, with a mean error in a change of 0.70 eV, against a bar of 0.35 and 1.42 for predicting no change", "least_change_taken_as_resolved": "0.95 eV"}}}, "warnings": ["Nothing tests how far the two crystals would react in time, or whether this interface could be grown. Other faces, endings or oxygen contents can give very different values."], "caution": "Some of these results are doubtful; see the notes after them.", "substrate": {"formula": "Cu2ZnGeS4", "space_group": "I-42m", "lattice_lengths_A": [5.262, 5.262, 10.58], "face": "(001)", "cells_in_the_ending": 1, "outer_planes_before_relaxing": "Cu, S₂ at 1.3 Å, ZnGe at 2.6 Å (the cut goes through a plane of Cu₂, and leaves it partly filled, with Cu)", "on_the_relaxed_bare_face": "each element's outermost atom lies at a depth of 0.0 Å for Cu, 0.3 Å for S, 1.6 Å for Zn and 1.7 Å for Ge", "hse06_gap_eV": 1.66, "r2scan_rvv10_gap_without_spin_orbit_coupling_eV": 0.8, "spin_orbit_coupling_included": true, "bare_ionisation_energy_eV": 5.42, "bare_electron_affinity_eV": 3.76}, "film": {"formula": "La2O3", "space_group": "P-3m1", "lattice_lengths_A": [3.924, 3.924, 6.077], "face": "(01-11)", "cells_in_the_ending": 1, "outer_planes_before_relaxing": "O, LaO at 0.8 Å, La at 1.2 Å, O at 1.9 Å", "on_the_relaxed_bare_face": "each element's outermost atom lies at a depth of 0.0 Å for O and 0.6 Å for La", "note": "The lattice lengths are the unstrained crystal's, and the bare levels the strained film's.", "hse06_gap_eV": 5.27, "r2scan_rvv10_gap_without_spin_orbit_coupling_eV": 4.18, "spin_orbit_coupling_included": true, "bare_ionisation_energy_eV": 5.94, "bare_electron_affinity_eV": 0.67}, "fit": "3 cells of La₂O₃(01-11) on 3 of Cu₂ZnGeS₄(001), with [11-2-3] along [110], in 83.1 Å² and 225 atoms; the film is strained by +3.6% and −2.2% in the plane and −0.1% along its normal", "values": {"valence_offset_eV": -1.93, "conduction_offset_eV": 1.69, "work_of_separation_J_per_m2": 0.78, "shortest_distance_across_A": 1.93, "interface_dipole_eV": -1.4, "alignment": "straddling (type I), with the lower conduction edge in Cu₂ZnGeS₄ and the higher valence edge in Cu₂ZnGeS₄"}, "standard_errors": {}, "definitions": {"valence_offset_eV": "The film's valence edge less the substrate's.", "conduction_offset_eV": "The film's conduction edge less the substrate's.", "work_of_separation_J_per_m2": "The energy to part the interface into two relaxed slabs, with the film still strained.", "shortest_distance_across_A": "The shortest distance between an atom of the substrate and one of the film.", "interface_dipole_eV": "How far joining raises the film's levels against the substrate's, from where a common vacuum level puts them."}, "search": ["the learned potential PET-MAD, with D3's dispersion, relaxed 32 placings, and has a work of separation of 0.83 J/m² for this one", "Cu₂ZnGeS₄ ends, before relaxing and in one cell of its face, in Cu, S₂ at 1.3 Å, ZnGe at 2.6 Å (the cut goes through a plane of Cu₂, and leaves it partly filled, with Cu)", "La₂O₃ ends, before relaxing and in one cell of its face, in O, LaO at 0.8 Å, La at 1.2 Å, O at 1.9 Å"], "other_endings": [], "bonding": "shortest distance across 1.93 Å (O–Cu, the film's atom first); contacts within 1.17 times their covalent radii and 0.7 Å of both atoms' shortest: O–Cu 3.6 per nm² at 1.93–1.97 Å, La–S 4.8 per nm² at 3.06–3.61 Å", "structure": {"cell_A": [[5.262, 5.262, 0.0], [-10.525, 5.262, 0.0], [0.0, 0.0, 60.48]], "symbols": "Cu S S Zn Ge S S Cu Cu S S Zn Ge S S Cu Cu S S Zn Ge S S Cu Cu S S Zn Ge S S Cu Cu S S Zn Ge S S Cu Cu S S Zn Ge S S Cu Cu S S Zn Ge S S Cu Cu S S Zn Ge S S Cu Cu S S Zn Ge S S Cu Cu S S Zn Ge S S Cu Cu S S Zn Ge S S Cu Cu S S Zn Ge S S Cu Cu S S Zn Ge S S Cu Cu S S Zn Ge S S Cu Cu S S Zn Ge S S Cu O La O La O O La O La O O La O La O O La O La O O La O La O O La O La O O La O La O O La O La O O La O La O O La O La O O La O La O O La O La O O La O La O O La O La O O La O La O O La O La O O La O La O O La O La O O La O La O O La O La O O La O La O", "substrate_atoms": 120, "positions_from_the_learned_potential_A": [[-2.64, 5.27, 7.36], [-4.04, 6.8, 7.61], [-6.49, 3.74, 7.61], [-5.27, 5.27, 8.95], [-2.63, 7.9, 8.99], [-3.9, 9.19, 10.34], [-1.36, 6.61, 10.34], [-5.26, 7.89, 11.62], [-2.63, 5.27, 11.65], [-6.54, 3.99, 12.94], [-3.99, 6.54, 12.94], [-2.63, 7.89, 14.29], [-5.26, 5.26, 14.29], [-1.28, 6.54, 15.63], [-3.99, 9.25, 15.63], [-2.63, 5.26, 16.93], [-5.26, 7.89, 16.93], [-3.91, 6.62, 18.23], [-6.62, 3.91, 18.23], [-5.26, 5.26, 19.58], [-2.63, 7.89, 19.58], [-3.91, 9.17, 20.92], [-1.36, 6.62, 20.92], [-5.26, 7.89, 22.22], [-2.63, 5.26, 22.22], [-6.54, 3.99, 23.52], [-3.99, 6.54, 23.52], [-2.63, 7.89, 24.87], [-5.26, 5.26, 24.87], [-1.28, 6.54, 26.21], [-3.99, 9.25, 26.21], [-2.6, 5.23, 27.52], [-5.22, 7.85, 27.52], [-3.87, 6.59, 28.85], [-6.67, 3.88, 28.85], [-5.2, 5.16, 30.15], [-2.66, 7.88, 30.23], [-4.02, 9.09, 31.6], [-1.3, 6.73, 31.62], [-8.37, 5.71, 32.16], [-7.9, 5.27, 7.36], [1.22, 1.54, 7.61], [-6.49, 9.0, 7.61], [-0.0, 0.0, 8.95], [2.63, 2.63, 8.99], [1.36, 3.93, 10.34], [-6.63, 6.61, 10.34], [0.0, 2.63, 11.62], [-7.89, 5.27, 11.65], [3.99, 3.99, 12.94], [1.28, 1.28, 12.94], [2.63, 2.63, 14.29], [-10.52, 5.26, 14.29], [-6.54, 6.54, 15.63], [1.28, 3.99, 15.63], [-7.89, 5.26, 16.93], [0.0, 2.63, 16.93], [1.36, 1.36, 18.23], [3.91, 3.91, 18.23], [0.0, 0.0, 19.58], [2.63, 2.63, 19.58], [1.36, 3.91, 20.92], [-6.62, 6.62, 20.92], [0.0, 2.63, 22.22], [-7.89, 5.26, 22.22], [3.99, 3.99, 23.52], [1.28, 1.28, 23.52], [2.63, 2.63, 24.87], [0.0, 0.0, 24.87], [-6.54, 6.54, 26.21], [1.28, 3.99, 26.21], [-7.89, 5.26, 27.51], [-0.02, 2.66, 27.51], [1.34, 1.36, 28.78], [-6.57, 9.21, 28.74], [-5.25, 10.52, 30.18], [2.66, 2.67, 30.03], [1.49, 4.0, 31.39], [-6.54, 6.69, 31.3], [3.12, 4.96, 32.68], [2.62, 5.27, 7.36], [1.22, 6.8, 7.61], [-1.23, 3.74, 7.61], [-0.0, 5.27, 8.95], [-2.63, 2.63, 8.99], [-3.9, 3.93, 10.34], [-1.36, 1.35, 10.34], [-5.26, 2.63, 11.62], [2.63, 5.27, 11.65], [-1.28, 3.99, 12.94], [1.28, 6.54, 12.94], [-2.63, 2.63, 14.29], [0.0, 5.26, 14.29], [-1.28, 1.28, 15.63], [-3.99, 3.99, 15.63], [2.63, 5.26, 16.93], [-5.26, 2.63, 16.93], [1.36, 6.62, 18.23], [-1.36, 3.91, 18.23], [0.0, 5.26, 19.58], [-2.63, 2.63, 19.58], [-3.91, 3.91, 20.92], [-1.36, 1.36, 20.92], [-5.26, 2.63, 22.22], [2.63, 5.26, 22.22], [-1.28, 3.99, 23.52], [1.28, 6.54, 23.52], [-2.63, 2.63, 24.87], [0.0, 5.26, 24.87], [-1.28, 1.28, 26.21], [-3.99, 3.99, 26.21], [2.62, 5.27, 27.49], [-5.29, 2.66, 27.52], [1.34, 6.61, 28.77], [-1.37, 3.88, 28.87], [-0.0, 5.31, 30.17], [-2.64, 2.53, 30.19], [-3.97, 3.72, 31.52], [-1.24, 1.41, 31.56], [-1.96, 4.67, 31.98], [-3.97, 6.86, 53.12], [-2.69, 4.98, 52.54], [-5.78, 4.13, 52.1], [0.47, 6.96, 51.97], [-1.78, 6.82, 51.33], [-3.16, 4.63, 50.28], [-5.44, 4.46, 49.65], [0.6, 7.2, 49.43], [-2.19, 6.48, 49.06], [-4.44, 6.35, 48.42], [-5.81, 4.08, 47.33], [0.71, 7.43, 46.66], [-2.04, 6.69, 46.4], [-4.8, 5.95, 46.14], [-3.54, 4.04, 45.47], [0.37, 7.0, 44.37], [-1.88, 6.85, 43.7], [-4.63, 6.11, 43.44], [-3.88, 3.61, 43.17], [-6.13, 3.45, 42.51], [-2.22, 6.42, 41.4], [-4.47, 6.26, 40.73], [-3.71, 3.77, 40.47], [-1.2, 8.29, 40.21], [0.05, 6.38, 39.54], [-4.84, 5.88, 38.45], [-3.57, 3.99, 37.81], [-6.32, 3.28, 37.47], [-3.82, 7.77, 37.26], [-2.58, 5.86, 36.66], [-3.94, 3.7, 35.53], [-6.19, 3.49, 34.82], [-3.42, 8.07, 34.89], [-3.1, 5.66, 34.39], [-5.29, 5.42, 33.84], [-0.46, 5.1, 53.12], [0.82, 3.22, 52.54], [-2.27, 2.38, 52.1], [3.98, 5.21, 51.97], [1.72, 5.06, 51.33], [0.35, 2.87, 50.28], [-1.93, 2.7, 49.65], [4.11, 5.45, 49.43], [1.32, 4.72, 49.06], [-0.93, 4.59, 48.42], [-2.3, 2.33, 47.33], [4.22, 5.68, 46.66], [1.47, 4.94, 46.4], [-1.29, 4.2, 46.14], [-0.03, 2.29, 45.47], [3.88, 5.25, 44.37], [1.63, 5.09, 43.7], [-1.12, 4.35, 43.44], [-0.37, 1.86, 43.17], [-2.62, 1.7, 42.51], [1.29, 4.66, 41.4], [-0.96, 4.51, 40.73], [-0.2, 2.01, 40.47], [2.3, 6.53, 40.21], [3.56, 4.62, 39.54], [-1.31, 4.08, 38.46], [-0.07, 2.2, 37.76], [-2.84, 1.48, 37.43], [-0.3, 6.0, 37.21], [0.92, 4.02, 36.56], [-0.49, 1.8, 35.46], [-2.76, 1.85, 34.81], [0.14, 6.4, 34.87], [0.53, 3.68, 34.28], [-1.68, 3.83, 33.76], [3.05, 3.35, 53.12], [-6.2, 6.73, 52.54], [-9.29, 5.89, 52.1], [-3.04, 8.71, 51.97], [-5.29, 8.57, 51.33], [-6.67, 6.38, 50.28], [-8.95, 6.21, 49.65], [-2.91, 8.96, 49.43], [-5.69, 8.23, 49.06], [2.58, 2.84, 48.42], [-9.32, 5.83, 47.33], [-2.79, 9.19, 46.66], [-5.55, 8.45, 46.4], [2.22, 2.44, 46.14], [-7.05, 5.79, 45.47], [-3.13, 8.76, 44.37], [-5.38, 8.6, 43.7], [2.39, 2.6, 43.44], [-7.39, 5.36, 43.17], [-9.64, 5.21, 42.51], [-5.72, 8.17, 41.4], [2.55, 2.76, 40.73], [-7.22, 5.52, 40.47], [-4.71, 10.04, 40.21], [-3.46, 8.13, 39.54], [2.19, 2.37, 38.45], [-7.07, 5.74, 37.78], [-9.86, 5.02, 37.47], [3.15, 4.27, 37.24], [-6.11, 7.66, 36.56], [-7.5, 5.39, 35.54], [-9.73, 5.14, 34.9], [3.31, 4.48, 34.53], [-6.58, 7.21, 34.3], [-8.84, 6.89, 33.65]], "relaxed_positions_A": [[-2.64, 5.27, 7.36], [-4.04, 6.8, 7.61], [-6.49, 3.74, 7.61], [-5.27, 5.27, 8.95], [-2.63, 7.9, 8.99], [-3.9, 9.19, 10.34], [-1.36, 6.61, 10.34], [-5.26, 7.89, 11.62], [-2.63, 5.27, 11.65], [-6.54, 3.99, 12.94], [-3.99, 6.54, 12.94], [-2.63, 7.89, 14.29], [-5.26, 5.26, 14.29], [-1.28, 6.54, 15.63], [-3.99, 9.25, 15.63], [-2.63, 5.26, 16.93], [-5.26, 7.89, 16.93], [-3.91, 6.62, 18.23], [-6.62, 3.91, 18.23], [-5.26, 5.26, 19.58], [-2.63, 7.89, 19.58], [-3.91, 9.17, 20.92], [-1.36, 6.62, 20.92], [-5.26, 7.89, 22.22], [-2.63, 5.26, 22.22], [-6.54, 3.99, 23.52], [-3.99, 6.54, 23.52], [-2.63, 7.89, 24.87], [-5.26, 5.26, 24.87], [-1.28, 6.54, 26.21], [-3.99, 9.25, 26.21], [-2.61, 5.24, 27.52], [-5.22, 7.86, 27.52], [-3.88, 6.59, 28.84], [-6.66, 3.89, 28.84], [-5.21, 5.18, 30.16], [-2.66, 7.88, 30.23], [-4.02, 9.11, 31.6], [-1.31, 6.71, 31.63], [-8.41, 5.73, 32.2], [-7.9, 5.27, 7.36], [1.22, 1.54, 7.61], [-6.49, 9.0, 7.61], [-0.0, 0.0, 8.95], [2.63, 2.63, 8.99], [1.36, 3.93, 10.34], [-6.63, 6.61, 10.34], [0.0, 2.63, 11.62], [-7.89, 5.27, 11.65], [3.99, 3.99, 12.94], [1.28, 1.28, 12.94], [2.63, 2.63, 14.29], [-10.52, 5.26, 14.29], [-6.54, 6.54, 15.63], [1.28, 3.99, 15.63], [-7.89, 5.26, 16.93], [0.0, 2.63, 16.93], [1.36, 1.36, 18.23], [3.91, 3.91, 18.23], [0.0, 0.0, 19.58], [2.63, 2.63, 19.58], [1.36, 3.91, 20.92], [-6.62, 6.62, 20.92], [0.0, 2.63, 22.22], [-7.89, 5.26, 22.22], [3.99, 3.99, 23.52], [1.28, 1.28, 23.52], [2.63, 2.63, 24.87], [0.0, 0.0, 24.87], [-6.54, 6.54, 26.21], [1.28, 3.99, 26.21], [-7.89, 5.26, 27.52], [-0.02, 2.65, 27.51], [1.35, 1.38, 28.78], [-6.57, 9.22, 28.74], [-5.24, 10.54, 30.18], [2.68, 2.67, 30.06], [1.47, 3.99, 31.42], [-6.55, 6.69, 31.35], [3.13, 4.97, 32.68], [2.62, 5.27, 7.36], [1.22, 6.8, 7.61], [-1.23, 3.74, 7.61], [-0.0, 5.27, 8.95], [-2.63, 2.63, 8.99], [-3.9, 3.93, 10.34], [-1.36, 1.35, 10.34], [-5.26, 2.63, 11.62], [2.63, 5.27, 11.65], [-1.28, 3.99, 12.94], [1.28, 6.54, 12.94], [-2.63, 2.63, 14.29], [0.0, 5.26, 14.29], [-1.28, 1.28, 15.63], [-3.99, 3.99, 15.63], [2.63, 5.26, 16.93], [-5.26, 2.63, 16.93], [1.36, 6.62, 18.23], [-1.36, 3.91, 18.23], [0.0, 5.26, 19.58], [-2.63, 2.63, 19.58], [-3.91, 3.91, 20.92], [-1.36, 1.36, 20.92], [-5.26, 2.63, 22.22], [2.63, 5.26, 22.22], [-1.28, 3.99, 23.52], [1.28, 6.54, 23.52], [-2.63, 2.63, 24.87], [0.0, 5.26, 24.87], [-1.28, 1.28, 26.21], [-3.99, 3.99, 26.21], [2.63, 5.27, 27.49], [-5.29, 2.66, 27.52], [1.33, 6.6, 28.77], [-1.37, 3.88, 28.85], [-0.01, 5.3, 30.18], [-2.65, 2.54, 30.17], [-3.96, 3.75, 31.51], [-1.25, 1.42, 31.56], [-1.92, 4.64, 32.02], [-3.95, 6.92, 53.22], [-2.67, 5.04, 52.64], [-5.76, 4.2, 52.19], [0.49, 7.02, 52.06], [-1.76, 6.88, 51.42], [-3.14, 4.69, 50.38], [-5.42, 4.52, 49.74], [0.62, 7.27, 49.52], [-2.17, 6.54, 49.15], [-4.42, 6.41, 48.51], [-5.79, 4.14, 47.42], [0.73, 7.5, 46.75], [-2.02, 6.76, 46.49], [-4.77, 6.01, 46.23], [-3.52, 4.1, 45.56], [0.39, 7.07, 44.46], [-1.85, 6.91, 43.79], [-4.61, 6.17, 43.53], [-3.86, 3.67, 43.26], [-6.11, 3.52, 42.6], [-2.19, 6.48, 41.49], [-4.44, 6.33, 40.82], [-3.69, 3.83, 40.56], [-1.18, 8.35, 40.3], [0.07, 6.44, 39.63], [-4.84, 5.9, 38.54], [-3.58, 4.01, 37.88], [-6.31, 3.29, 37.52], [-3.81, 7.79, 37.34], [-2.57, 5.88, 36.71], [-3.95, 3.69, 35.59], [-6.21, 3.48, 34.9], [-3.5, 8.06, 34.93], [-3.1, 5.64, 34.45], [-5.29, 5.39, 33.88], [-0.44, 5.17, 53.22], [0.84, 3.29, 52.64], [-2.25, 2.44, 52.19], [4.0, 5.27, 52.06], [1.75, 5.13, 51.42], [0.37, 2.94, 50.38], [-1.91, 2.77, 49.74], [4.13, 5.51, 49.52], [1.34, 4.79, 49.15], [-0.91, 4.66, 48.51], [-2.28, 2.39, 47.42], [4.24, 5.74, 46.75], [1.49, 5.0, 46.49], [-1.27, 4.26, 46.23], [-0.01, 2.35, 45.56], [3.9, 5.31, 44.46], [1.65, 5.16, 43.79], [-1.1, 4.42, 43.53], [-0.35, 1.92, 43.26], [-2.6, 1.76, 42.6], [1.31, 4.73, 41.49], [-0.94, 4.57, 40.82], [-0.18, 2.08, 40.56], [2.32, 6.6, 40.3], [3.58, 4.69, 39.63], [-1.31, 4.1, 38.54], [-0.08, 2.24, 37.84], [-2.85, 1.5, 37.49], [-0.28, 6.02, 37.3], [0.94, 4.05, 36.62], [-0.49, 1.81, 35.54], [-2.77, 1.83, 34.87], [0.11, 6.38, 34.91], [0.52, 3.68, 34.34], [-1.69, 3.79, 33.79], [3.07, 3.41, 53.22], [-6.17, 6.79, 52.64], [-9.27, 5.95, 52.19], [-3.01, 8.78, 52.06], [-5.27, 8.63, 51.42], [-6.65, 6.45, 50.38], [-8.92, 6.27, 49.74], [-2.89, 9.02, 49.52], [-5.67, 8.3, 49.15], [2.6, 2.9, 48.51], [-9.29, 5.9, 47.42], [-2.77, 9.25, 46.75], [-5.53, 8.51, 46.49], [2.24, 2.51, 46.23], [-7.03, 5.86, 45.56], [-3.11, 8.82, 44.46], [-5.36, 8.67, 43.79], [2.41, 2.66, 43.53], [-7.36, 5.43, 43.26], [-9.62, 5.27, 42.6], [-5.7, 8.24, 41.49], [2.57, 2.82, 40.82], [-7.2, 5.59, 40.56], [-4.69, 10.11, 40.3], [-3.44, 8.2, 39.63], [2.19, 2.39, 38.54], [-7.08, 5.77, 37.86], [-9.87, 5.03, 37.53], [3.18, 4.29, 37.33], [-6.11, 7.68, 36.63], [-7.51, 5.37, 35.6], [-9.76, 5.14, 34.94], [3.33, 4.5, 34.54], [-6.58, 7.2, 34.37], [-8.84, 6.89, 33.69]], "largest_force_eV_per_A": 0.011}, "notes_on_the_results": {"known_limit": "Our DFT code often warns that a k-mesh, which is shifted off Γ, lacks the crystal's symmetry. For 107 bulk crystals with that warning, the HSE06 gaps were within 0.1 eV of VASP's. Its effect on the slabs is untested. ", "warnings": ["Cu₂ZnGeS₄'s bare levels, and so the dipole, are those of its partly filled plane, and may be far from a real surface's. So may the line-up, where the crystals hardly bond.", "The joined cell has rearranged, moving an atom of Cu in Cu₂ZnGeS₄ by 1.2 Å, and another search could end elsewhere."]}, "run_times": ["structure search with the learned potential PET-MAD and D3 (225 atoms): 315 s on 16 vCPUs (AMD EPYC).", "r²SCAN+rVV10 potentials and edges of a bulk crystal in our DFT code, 2 runs (5 to 8 atoms): 6 to 7 s each on 16 vCPUs (AMD EPYC).", "HSE06 band edges of a bulk crystal in our DFT code, 2 runs (5 to 8 atoms): 7 to 18 s each on 16 vCPUs (AMD EPYC).", "r²SCAN+rVV10 relaxation of a slab in our DFT code, 3 runs (105 to 225 atoms): 91 to 2,318 s each on 16 vCPUs (AMD EPYC).", "r²SCAN+rVV10 single point of a slab in our DFT code, 3 runs (105 to 225 atoms): 88 to 664 s each on 16 vCPUs (AMD EPYC)."]}